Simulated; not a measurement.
{"series": "Wet etching by OH⁻, with 3 further water molecules: Ge–GeH₃, with H or OH on the centre", "what_changes": "the number of OH groups on the centre", "about": "These values are gathered from the members' own records, and the series may have further members that aren't given here. A pair of members is compared in the methods that have both. The methods disagree on it if two put it in opposite orders, each by more than any stated margin, and it's otherwise too close to tell if one is within that margin. Signs are counted likewise. A percentage is null where the mean size is within the margin. Agreement between methods doesn't show that they're right.", "quantities": [{"quantity": "the free-energy barrier at 25 °C, in kJ/mol, as the largest rise from the separate reactants, their complex or an intermediate", "methods_and_checks": ["Each cluster is a free molecule, whose name gives the bond that breaks after a dash, or as atoms 1 and 2 of its SMILES, and one step's rate isn't a film's etch rate. The functionals' values are def2-TZVPD single points by PySCF 2.15.1, in SMD water unless another continuum is named, on B3LYP-D4's structures, which a learned potential proposed, and with B3LYP-D4's vibrations. Any CCSD(T) is Psi4 1.11's DLPNO, with MP2's correction to the basis limit and ωB97M-V's solvation. The separate reactants are the cluster alone, and the etchant with its waters, each at 1 mol/L but for water, which is pure. Every method's barrier is along the path whose top is the lowest found by ωB97M-V, though it may start from a minimum beside that path, and every method's highest free energy is on that same path, which needn't be the lowest by the other methods. These calculations missed their check against measurements. ωB97M-V's barriers are 13 kJ/mol (17%) off on average for molecules in water, and order 49 of 53 clearly different pairs rightly, but its differences are about as far off as the measured ones are large. Against films' etch rates it's 27 kJ/mol (30%) off for Si, Ge and their compounds, and 44 (54%) too low for metals' oxides. It orders only 24 of 35 clear pairs of films rightly, and wrongly makes nitride faster than silica in dilute HF, and Ge slower than Si in H₂O₂.", "Water's own path also runs in such a bath, so a barrier above water's doesn't mean that this etchant slows the step."], "members": [{"member": "GeH₃–GeH₃", "note": "Direct.", "ωB97M-V": 104.8, "PBE0-D3(BJ)": 101.4, "r²SCAN-D4": 92.7, "LC-ωPBE-D3(BJ)": 114.1, "CCSD(T)": 105.2, "ωB97M-V in C-PCM": 92.6}, {"member": "GeH₂(OH)–GeH₃", "note": "Associative.", "ωB97M-V": 78.4, "PBE0-D3(BJ)": 75.3, "r²SCAN-D4": 69.7, "LC-ωPBE-D3(BJ)": 87.9, "ωB97M-V in C-PCM": 63.5}, {"member": "GeH(OH)₂–GeH₃", "note": "Associative. Its record lists a doubt.", "ωB97M-V": 74.9, "PBE0-D3(BJ)": 71.9, "r²SCAN-D4": 61.9, "LC-ωPBE-D3(BJ)": 86.5, "ωB97M-V in C-PCM": 60.3}, {"member": "Ge(OH)₃–GeH₃", "note": "Associative.", "ωB97M-V": 77.4, "PBE0-D3(BJ)": 74.0, "r²SCAN-D4": 61.3, "LC-ωPBE-D3(BJ)": 88.3, "ωB97M-V in C-PCM": 59.7}], "agreement": {"margin": 4.0, "all methods": {"on_each_member's_sign": {"agree": 4, "disagree": 0}, "on_each_pair's_order": {"agree": 3, "disagree": 0, "too_close_to_tell": 3}}, "PBE0-D3(BJ) against ωB97M-V": {"on_each_member's_sign": {"agree": 4, "disagree": 0}, "on_each_pair's_order": {"agree": 3, "disagree": 0, "too_close_to_tell": 3}, "mean_difference": -3.23, "mean_absolute_difference_as_percent_of_the_mean_size": 3.8, "mean_absolute_difference_in_changes_between_members_as_percent_of_their_mean_size": 1.7}, "r²SCAN-D4 against ωB97M-V": {"on_each_member's_sign": {"agree": 4, "disagree": 0}, "on_each_pair's_order": {"agree": 3, "disagree": 0, "too_close_to_tell": 3}, "mean_difference": -12.5, "mean_absolute_difference_as_percent_of_the_mean_size": 14.9, "mean_absolute_difference_in_changes_between_members_as_percent_of_their_mean_size": 25.5}, "LC-ωPBE-D3(BJ) against ωB97M-V": {"on_each_member's_sign": {"agree": 4, "disagree": 0}, "on_each_pair's_order": {"agree": 3, "disagree": 0, "too_close_to_tell": 3}, "mean_difference": 10.3, "mean_absolute_difference_as_percent_of_the_mean_size": 12.3, "mean_absolute_difference_in_changes_between_members_as_percent_of_their_mean_size": 9.2}, "ωB97M-V in C-PCM against ωB97M-V": {"on_each_member's_sign": {"agree": 4, "disagree": 0}, "on_each_pair's_order": {"agree": 3, "disagree": 0, "too_close_to_tell": 3}, "mean_difference": -14.9, "mean_absolute_difference_as_percent_of_the_mean_size": 17.7, "mean_absolute_difference_in_changes_between_members_as_percent_of_their_mean_size": 18.5}}}, {"quantity": "the path's highest free energy above the separate reactants at 25 °C, in kJ/mol", "methods_and_checks": ["Each cluster is a free molecule, whose name gives the bond that breaks after a dash, or as atoms 1 and 2 of its SMILES, and one step's rate isn't a film's etch rate. The functionals' values are def2-TZVPD single points by PySCF 2.15.1, in SMD water unless another continuum is named, on B3LYP-D4's structures, which a learned potential proposed, and with B3LYP-D4's vibrations. Any CCSD(T) is Psi4 1.11's DLPNO, with MP2's correction to the basis limit and ωB97M-V's solvation. The separate reactants are the cluster alone, and the etchant with its waters, each at 1 mol/L but for water, which is pure. Every method's barrier is along the path whose top is the lowest found by ωB97M-V, though it may start from a minimum beside that path, and every method's highest free energy is on that same path, which needn't be the lowest by the other methods. These calculations missed their check against measurements. ωB97M-V's barriers are 13 kJ/mol (17%) off on average for molecules in water, and order 49 of 53 clearly different pairs rightly, but its differences are about as far off as the measured ones are large. Against films' etch rates it's 27 kJ/mol (30%) off for Si, Ge and their compounds, and 44 (54%) too low for metals' oxides. It orders only 24 of 35 clear pairs of films rightly, and wrongly makes nitride faster than silica in dilute HF, and Ge slower than Si in H₂O₂.", "Water's own path also runs in such a bath, so a barrier above water's doesn't mean that this etchant slows the step."], "members": [{"member": "GeH₃–GeH₃", "ωB97M-V": 104.8, "PBE0-D3(BJ)": 101.4, "r²SCAN-D4": 92.7, "LC-ωPBE-D3(BJ)": 114.1, "CCSD(T)": 105.2, "ωB97M-V in C-PCM": 92.6}, {"member": "GeH₂(OH)–GeH₃", "ωB97M-V": 78.4, "PBE0-D3(BJ)": 75.3, "r²SCAN-D4": 69.7, "LC-ωPBE-D3(BJ)": 87.9, "ωB97M-V in C-PCM": 63.5}, {"member": "GeH(OH)₂–GeH₃", "ωB97M-V": 74.9, "PBE0-D3(BJ)": 71.9, "r²SCAN-D4": 61.9, "LC-ωPBE-D3(BJ)": 86.5, "ωB97M-V in C-PCM": 60.3}, {"member": "Ge(OH)₃–GeH₃", "ωB97M-V": 77.4, "PBE0-D3(BJ)": 74.0, "r²SCAN-D4": 61.3, "LC-ωPBE-D3(BJ)": 88.3, "ωB97M-V in C-PCM": 59.7}], "agreement": {"margin": 4.0, "all methods": {"on_each_member's_sign": {"agree": 4, "disagree": 0}, "on_each_pair's_order": {"agree": 3, "disagree": 0, "too_close_to_tell": 3}}, "PBE0-D3(BJ) against ωB97M-V": {"on_each_member's_sign": {"agree": 4, "disagree": 0}, "on_each_pair's_order": {"agree": 3, "disagree": 0, "too_close_to_tell": 3}, "mean_difference": -3.23, "mean_absolute_difference_as_percent_of_the_mean_size": 3.8, "mean_absolute_difference_in_changes_between_members_as_percent_of_their_mean_size": 1.7}, "r²SCAN-D4 against ωB97M-V": {"on_each_member's_sign": {"agree": 4, "disagree": 0}, "on_each_pair's_order": {"agree": 3, "disagree": 0, "too_close_to_tell": 3}, "mean_difference": -12.5, "mean_absolute_difference_as_percent_of_the_mean_size": 14.9, "mean_absolute_difference_in_changes_between_members_as_percent_of_their_mean_size": 25.5}, "LC-ωPBE-D3(BJ) against ωB97M-V": {"on_each_member's_sign": {"agree": 4, "disagree": 0}, "on_each_pair's_order": {"agree": 3, "disagree": 0, "too_close_to_tell": 3}, "mean_difference": 10.3, "mean_absolute_difference_as_percent_of_the_mean_size": 12.3, "mean_absolute_difference_in_changes_between_members_as_percent_of_their_mean_size": 9.2}, "ωB97M-V in C-PCM against ωB97M-V": {"on_each_member's_sign": {"agree": 4, "disagree": 0}, "on_each_pair's_order": {"agree": 3, "disagree": 0, "too_close_to_tell": 3}, "mean_difference": -14.9, "mean_absolute_difference_as_percent_of_the_mean_size": 17.7, "mean_absolute_difference_in_changes_between_members_as_percent_of_their_mean_size": 18.5}}}]}